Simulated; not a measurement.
{"formula": "Fr2NaGaF6", "space_group": "R-3m", "property": "effective masses", "method": {"name": "r²SCAN without spin–orbit coupling or phonons, as the bare bands' conductivity masses, averaged over each edge's carriers at 300 K", "program": "The DFT code and BoltzTraP2 26.3.1"}, "notes": ["A carrier's mass is the harmonic mean over directions.", "The distance to the next band is the least at one k-point, among the states within 0.1 eV of the edge.", "Spin–orbit coupling on its heavy atoms can change the masses markedly.", "Coordinates of k are in the reciprocal axes of the conventional cell.", "The remaining notes are on the crystal's structure and ground state.", "Nearly all the compounds of Fr from which the hull is built are copies of like elements' compounds, so a missing competing phase is likelier than usual.", "The gap of a halide in r²SCAN is typically 25 to 35% too narrow, by our tests.", "With spin–orbit coupling a gap in r²SCAN is usually too narrow, so it needn't be nearer the real one than the gap without."], "caution": "Some of these results are doubtful; see the notes after them.", "values": {"electron_mass_mₑ": 0.42, "electron_masses_by_direction_mₑ": {"in the ab plane": 0.43, "along c": 0.42}, "electron_density_of_states_mass_mₑ": 0.42, "effective_density_of_conduction_states_at_300_K_per_cm3": 6.8e+18, "conduction_bottom_at": "Γ", "distance_to_the_next_conduction_band_eV": 1.68, "hole_mass_mₑ": 11, "hole_masses_by_direction_mₑ": {"in the ab plane": 8.6, "along c": 23}, "hole_density_of_states_mass_mₑ": 17, "effective_density_of_valence_states_at_300_K_per_cm3": 1.7e+21, "valence_top_at": "near k = (0.28, 0, 1.33)", "distance_to_the_next_valence_band_eV": 0.0}, "structure": {"cell": {"a": 6.337, "c": 30.437}, "sites": [["Fr", "6c", 0, 0, 0.128], ["Fr", "6c", 0, 0, 0.2819], ["Na", "6c", 0, 0, 0.4029], ["Ga", "3a", 0, 0, 0], ["Ga", "3b", 0, 0, 0.5], ["F", "18h", 0.1382, 0.8618, 0.4622], ["F", "18h", 0.1441, 0.8559, 0.0356]], "relaxed_in": "r²SCAN", "starting_structure": "a guess, made by putting other elements into another crystal's structure, with its cell estimated from like compounds, by learned potentials and a fit to DFT's volumes"}, "ground_state": {"method": "r²SCAN", "program": "dft", "energy_above_hull_meV_per_atom": 0, "magnetic_order": "none"}, "notes_on_the_results": {"on_the_method": {"known_error": "We have no test on bands as narrow as its holes', whose masses depend strongly on the functional, and whose real carriers often hop as small polarons, while in our tests the electrons' masses of 12 semiconductors were 8% off HSE06's."}}, "run_times": {"this_property": ["r²SCAN single point with band energies, 5 runs (20 atoms, 32 k-points): from 6 s (bands at 28 k-points) to 87 s (bands at 320 k-points) on 16 vCPUs, summing to 3.5 min.", "r²SCAN single point with band energies (20 atoms, 32 k-points, bands at 1 k-point): 29 s on 4 vCPUs (Intel Xeon).", "BoltzTraP2, band interpolation and Boltzmann transport (20 atoms, 15 bands, 193 irreducible k-points): 5 s on 4 vCPUs (Intel Xeon).", "Together these used 59 vCPU-minutes."]}}